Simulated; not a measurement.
{"material": "Fm-3m PbSe(111) on R-3m NaHoS₂(0001)", "family": "junctions of semiconductors and insulators", "design": {"substrate": "NaHoS2", "film": "PbSe", "fit": 1}, "method": "One abrupt interface between two stoichiometric slabs in vacuum, at 0 K, with the film strained to the substrate. Indices are on the axes of each space group's standard setting. Each crystal was relaxed beforehand in r²SCAN+rVV10 in VASP. The learned potential PET-MAD ranked its faces and endings, and with D3 chose the arrangement, and but for magnetic metals and some other magnets set the film's thinning and inner displacements and each slab's far face, which DFT holds as they are. r²SCAN+rVV10 in our DFT code (PAW, 480 eV, dipole correction) relaxed up to 6 Å on each side of the interface, and the same atoms of each slab alone, for up to three pairs of endings. The values are those of the pair with the highest work of separation less the cost of its two cuts, which is the potential's less what the bare slabs gain in DFT. Band edges are those of the unstrained bulk crystals in HSE06, plus any spin–orbit shift, lined up by the atoms' potentials in each slab's middle, and followed to the interface along any field there. The spin–orbit shifts of PbSe are HSE06's own, on that build. They're how far the whole zone's edges move, against the mean potential, when the coupling is turned on. The spin–orbit shifts of NaHoS₂ are from r²SCAN in VASP.", "check_against_measurements": {"summary": "The valence offsets were compared with published measurements on 103 pairs, whatever face was measured, and the conduction offsets on 40, many of them derived from measured gaps. They were 0.91 and 0.93 eV off (root mean square). Half of the valence offsets were within 0.38 eV, but 19 missed by over 1 eV, and the worst by 3.9 eV. Sorted afterwards, those with a face that is said to be made neutral by a partly filled plane, or with a warning of a field, did no better than predicting no change, and those with a gap of over 6 eV were about 1.2 eV off. The work and the dipole are unchecked. About a fifth of the library was added after this comparison: most of its magnets, ordered alloys and semimetals, every crystal of over 24 atoms, and those with Pr, Nd or a noble gas.", "properties": {"valence offset": {"bar": "missed, with a mean error in a change of 0.92 eV, against a bar of 0.35 and 1.76 for predicting no change", "least_change_taken_as_resolved": "0.95 eV"}, "conduction offset": {"bar": "missed, with a mean error in a change of 0.70 eV, against a bar of 0.35 and 1.42 for predicting no change", "least_change_taken_as_resolved": "0.95 eV"}}}, "known_limit": "Where our DFT code holds a lanthanide's 4f shell in the core, it uses pslibrary's PAW files with an added f projector. That projector was set by agreement with VASP, so a repeat in VASP isn't wholly independent. Our DFT code often warns that a k-mesh, which is shifted off Γ, lacks the crystal's symmetry. For 107 bulk crystals with that warning, the HSE06 gaps were within 0.1 eV of VASP's. Its effect on the slabs is untested.", "warnings": ["The 4f electrons of Ho are held in the core, as for a trivalent atom, by pslibrary's PAW files with an added f projector that was set by agreement with VASP.", "Nothing tests how far the two crystals would react in time, or whether this interface could be grown. Other faces, endings or oxygen contents can give very different values."], "caution": "Some of these results are doubtful; see the notes after them.", "substrate": {"formula": "NaHoS2", "space_group": "R-3m", "lattice_lengths_A": [3.932, 3.932, 19.651], "face": "(0001)", "cells_in_the_ending": 2, "outer_planes_before_relaxing": "Na, S₂ at 1.8 Å", "on_the_relaxed_bare_face": "each element's outermost atom lies at a depth of 0.0 Å for Na, 1.4 Å for S and 2.9 Å for Ho", "hse06_gap_eV": 3.11, "r2scan_rvv10_gap_without_spin_orbit_coupling_eV": 2.61, "spin_orbit_coupling_included": true, "bare_ionisation_energy_eV": 3.68, "bare_electron_affinity_eV": 0.57}, "film": {"formula": "PbSe", "space_group": "Fm-3m", "lattice_lengths_A": [6.145, 6.145, 6.145], "face": "(111)", "cells_in_the_ending": 2, "outer_planes_before_relaxing": "Pb, Se₂ at 1.8 Å", "on_the_relaxed_bare_face": "each element's outermost atom lies at a depth of 0.0 Å for Pb and 1.3 Å for Se", "note": "The lattice lengths are the unstrained crystal's, and the bare levels the strained film's.", "hse06_gap_eV": 0.15, "r2scan_rvv10_gap_without_spin_orbit_coupling_eV": 0.57, "spin_orbit_coupling_included": true, "bare_ionisation_energy_eV": 4.2, "bare_electron_affinity_eV": 4.04}, "fit": "6 cells of PbSe(111) on 8 of NaHoS₂(0001), with [11-2] along [1-210], in 107.1 Å² and 180 atoms; the film is strained by +4.5% and +4.5% in the plane and −5.6% along its normal", "values": {"valence_offset_eV": 1.43, "conduction_offset_eV": -1.52, "work_of_separation_J_per_m2": 0.76, "shortest_distance_across_A": 2.74, "interface_dipole_eV": 1.95, "alignment": "straddling (type I), with the lower conduction edge in PbSe and the higher valence edge in PbSe"}, "standard_errors": {}, "definitions": {"valence_offset_eV": "The film's valence edge less the substrate's.", "conduction_offset_eV": "The film's conduction edge less the substrate's.", "work_of_separation_J_per_m2": "The energy to part the interface into two relaxed slabs, with the film still strained.", "shortest_distance_across_A": "The shortest distance between an atom of the substrate and one of the film.", "interface_dipole_eV": "How far joining raises the film's levels against the substrate's, from where a common vacuum level puts them."}, "search": ["the learned potential PET-MAD, with D3's dispersion, relaxed 32 placings, and has a work of separation of 0.80 J/m² for this one", "NaHoS₂(0001) is made neutral by a partly filled outer plane, and ends, before relaxing and in 2 cells of its face, in Na, S₂ at 1.8 Å", "PbSe(111) is made neutral by a partly filled outer plane, and ends, before relaxing and in 2 cells of its face, in Pb, Se₂ at 1.8 Å", "the potential has no spin, and was given Y in place of Ho"], "other_endings": [], "bonding": "shortest distance across 2.74 Å (Pb–S, the film's atom first); contacts within 1.17 times their covalent radii and 0.7 Å of both atoms' shortest: Pb–S 0.9 per nm² at 2.74 Å, Se–Na 8.4 per nm² at 2.89–3.31 Å, Pb–Na 1.9 per nm² at 3.38–3.58 Å", "structure": {"cell_A": [[-7.865, 0.0, 0.0], [0.0, -13.622, 0.0], [0.0, 0.0, 57.6]], "symbols": "Na S S Ho Ho S S Na Na S S Ho Ho S S Na Na S S Ho Ho S S Na Na S S Ho Ho S S Na Na S S Ho Ho S S Na Na S S Ho Ho S S Na Na S S Ho Ho S S Na Na S S Ho Ho S S Na Na S S Ho Ho S S Na Na S S Ho Ho S S Na Na S S Ho Ho S S Na Na S S Ho Ho S S Na Pb Se Se Pb Pb Se Se Pb Pb Se Se Pb Pb Se Se Pb Pb Se Se Pb Pb Se Se Pb Pb Se Se Pb Pb Se Se Pb Pb Se Se Pb Pb Se Se Pb Pb Se Se Pb Pb Se Se Pb Pb Se Se Pb Pb Se Se Pb Pb Se Se Pb Pb Se Se Pb Pb Se Se Pb Pb Se Se Pb Pb Se Se Pb Pb Se Se Pb Pb Se Se Pb", "substrate_atoms": 96, "positions_from_the_learned_potential_A": [[-5.93, -10.23, 7.28], [-7.86, -11.35, 8.69], [-3.94, -11.36, 8.64], [-3.92, -9.07, 10.16], [-5.92, -12.5, 10.22], [-5.88, -10.2, 11.71], [-1.99, -10.23, 11.71], [-3.93, -11.35, 13.49], [-7.86, -11.35, 13.49], [-5.9, -12.49, 15.26], [-3.93, -9.08, 15.26], [-1.97, -10.22, 16.77], [-5.9, -10.22, 16.77], [-3.93, -11.35, 18.27], [-0.0, -11.35, 18.27], [-3.93, -9.08, 20.04], [-5.9, -12.49, 20.04], [-5.9, -10.21, 21.85], [-7.86, -13.6, 21.82], [-0.01, -11.33, 23.35], [-3.94, -11.38, 23.33], [-3.99, -9.13, 24.82], [-5.92, -12.5, 24.9], [-6.82, -10.7, 26.9], [-0.03, -6.83, 7.28], [-1.96, -7.94, 8.69], [-5.91, -7.95, 8.64], [-5.88, -5.67, 10.16], [-0.02, -9.09, 10.22], [-7.85, -6.8, 11.71], [-3.95, -6.82, 11.71], [-5.9, -7.95, 13.49], [-1.97, -7.95, 13.49], [-7.86, -9.08, 15.26], [-5.9, -5.68, 15.26], [-3.93, -6.81, 16.77], [0.0, -6.81, 16.77], [-5.9, -7.95, 18.27], [-1.97, -7.95, 18.27], [-5.9, -5.68, 20.04], [0.0, -9.08, 20.04], [-0.01, -6.82, 21.84], [-1.98, -10.2, 21.84], [-1.97, -7.93, 23.39], [-5.92, -7.93, 23.38], [-5.87, -5.64, 24.93], [-0.04, -9.08, 24.91], [-7.58, -6.97, 26.76], [-3.96, -0.02, 7.28], [-5.89, -1.13, 8.69], [-1.98, -1.14, 8.64], [-1.95, -12.48, 10.16], [-3.95, -2.28, 10.22], [-3.91, -13.61, 11.71], [-0.02, -0.01, 11.71], [-1.97, -1.14, 13.49], [-5.9, -1.14, 13.49], [-3.93, -2.27, 15.26], [-1.97, -12.49, 15.26], [-0.0, 0.0, 16.77], [-3.93, 0.0, 16.77], [-1.97, -1.14, 18.27], [-5.9, -1.14, 18.27], [-1.97, -12.49, 20.04], [-3.93, -2.27, 20.04], [-3.94, -0.0, 21.81], [-5.88, -3.41, 21.82], [-5.9, -1.14, 23.33], [-1.96, -1.15, 23.31], [-1.95, -12.53, 24.86], [-3.94, -2.23, 24.85], [-0.15, -0.28, 26.64], [-1.99, -3.42, 7.28], [-3.93, -4.54, 8.69], [-0.01, -4.55, 8.64], [-7.85, -2.26, 10.16], [-1.99, -5.69, 10.22], [-1.95, -3.39, 11.71], [-5.92, -3.42, 11.71], [0.0, -4.54, 13.49], [-3.93, -4.54, 13.49], [-1.97, -5.68, 15.26], [-7.86, -2.27, 15.26], [-5.9, -3.41, 16.77], [-1.97, -3.41, 16.77], [-0.0, -4.54, 18.27], [-3.93, -4.54, 18.27], [0.0, -2.27, 20.04], [-1.97, -5.68, 20.04], [-1.96, -3.42, 21.81], [-3.94, -6.82, 21.85], [-3.92, -4.55, 23.34], [-7.85, -4.54, 23.34], [-7.85, -2.27, 24.81], [-1.92, -5.64, 24.91], [-0.6, -3.83, 26.92], [-4.76, -1.8, 50.32], [-2.44, -1.8, 48.87], [-5.98, -4.07, 48.97], [-7.44, -1.81, 47.15], [-3.5, -4.07, 47.27], [-5.0, -1.81, 45.49], [-0.82, -4.08, 45.55], [-2.25, -1.81, 43.82], [-6.18, -4.08, 43.82], [-7.49, -1.81, 42.14], [-3.56, -4.08, 42.14], [-4.87, -1.81, 40.47], [-0.94, -4.08, 40.47], [-2.25, -1.81, 38.79], [-6.18, -4.08, 38.79], [-7.49, -1.81, 37.12], [-3.56, -4.08, 37.12], [-4.87, -1.81, 35.44], [-0.94, -4.08, 35.44], [-2.25, -1.81, 33.77], [-6.18, -4.08, 33.77], [-7.45, -1.76, 32.15], [-3.57, -4.06, 32.13], [-4.98, -1.81, 30.33], [-1.07, -4.01, 30.46], [-2.29, -1.92, 28.53], [-6.24, -4.1, 28.8], [-3.98, -4.2, 27.08], [-4.76, -6.34, 50.32], [-2.44, -6.35, 48.87], [-5.98, -8.61, 48.97], [-7.44, -6.35, 47.15], [-3.5, -8.61, 47.27], [-5.0, -6.35, 45.49], [-0.82, -8.62, 45.55], [-2.25, -6.35, 43.82], [-6.18, -8.62, 43.82], [-7.49, -6.35, 42.14], [-3.56, -8.62, 42.14], [-4.87, -6.35, 40.47], [-0.94, -8.62, 40.47], [-2.25, -6.35, 38.79], [-6.18, -8.62, 38.79], [-7.49, -6.35, 37.12], [-3.56, -8.62, 37.12], [-4.87, -6.35, 35.44], [-0.94, -8.62, 35.44], [-2.25, -6.35, 33.77], [-6.18, -8.62, 33.77], [-7.53, -6.44, 32.06], [-3.4, -8.61, 32.06], [-4.86, -6.32, 30.33], [-0.9, -8.59, 30.51], [-2.19, -6.07, 28.73], [-5.82, -8.59, 28.58], [-3.23, -8.67, 27.4], [-4.76, -10.88, 50.32], [-2.44, -10.89, 48.87], [-5.98, -13.15, 48.97], [-7.44, -10.89, 47.15], [-3.5, -13.16, 47.27], [-5.0, -10.89, 45.49], [-0.82, -13.16, 45.55], [-2.25, -10.89, 43.82], [-6.18, -13.16, 43.82], [-7.49, -10.89, 42.14], [-3.56, -13.16, 42.14], [-4.87, -10.89, 40.47], [-0.94, -13.16, 40.47], [-2.25, -10.89, 38.79], [-6.18, -13.16, 38.79], [-7.49, -10.89, 37.12], [-3.56, -13.16, 37.12], [-4.87, -10.89, 35.44], [-0.94, -13.16, 35.44], [-2.25, -10.89, 33.77], [-6.18, -13.16, 33.77], [-7.58, -10.87, 32.04], [-3.55, -13.19, 32.12], [-4.83, -10.99, 30.32], [-0.99, -13.2, 30.38], [-2.41, -11.25, 28.54], [-6.23, -13.11, 28.78], [-3.81, -13.4, 26.99]], "relaxed_positions_A": [[-5.93, -10.23, 7.28], [-7.86, -11.35, 8.69], [-3.94, -11.36, 8.64], [-3.92, -9.07, 10.16], [-5.92, -12.5, 10.22], [-5.88, -10.2, 11.71], [-1.99, -10.23, 11.71], [-3.93, -11.35, 13.49], [-7.86, -11.35, 13.49], [-5.9, -12.49, 15.26], [-3.93, -9.08, 15.26], [-1.97, -10.22, 16.77], [-5.9, -10.22, 16.77], [-3.93, -11.35, 18.27], [0.0, -11.35, 18.27], [-3.93, -9.08, 20.04], [-5.9, -12.49, 20.04], [-5.9, -10.21, 21.85], [-7.86, -13.6, 21.82], [-0.01, -11.33, 23.32], [-3.93, -11.37, 23.33], [-3.97, -9.11, 24.78], [-5.92, -12.49, 24.86], [-6.97, -10.73, 26.93], [-0.03, -6.83, 7.28], [-1.96, -7.94, 8.69], [-5.91, -7.95, 8.64], [-5.88, -5.67, 10.16], [-0.02, -9.09, 10.22], [-7.85, -6.8, 11.71], [-3.95, -6.82, 11.71], [-5.9, -7.95, 13.49], [-1.97, -7.95, 13.49], [-7.86, -9.08, 15.26], [-5.9, -5.68, 15.26], [-3.93, -6.81, 16.77], [0.0, -6.81, 16.77], [-5.9, -7.95, 18.27], [-1.97, -7.95, 18.27], [-5.9, -5.68, 20.04], [0.0, -9.08, 20.04], [-0.01, -6.82, 21.83], [-1.97, -10.21, 21.85], [-1.97, -7.93, 23.37], [-5.92, -7.92, 23.37], [-5.89, -5.64, 24.88], [-0.03, -9.08, 24.86], [-7.57, -6.99, 26.74], [-3.96, -0.02, 7.28], [-5.89, -1.13, 8.69], [-1.98, -1.14, 8.64], [-1.95, -12.48, 10.16], [-3.95, -2.28, 10.22], [-3.91, -13.61, 11.71], [-0.02, -0.01, 11.71], [-1.97, -1.14, 13.49], [-5.9, -1.14, 13.49], [-3.93, -2.27, 15.26], [-1.97, -12.49, 15.26], [0.0, 0.0, 16.77], [-3.93, 0.0, 16.77], [-1.97, -1.14, 18.27], [-5.9, -1.14, 18.27], [-1.97, -12.49, 20.04], [-3.93, -2.27, 20.04], [-3.94, 0.0, 21.81], [-5.88, -3.41, 21.82], [-5.9, -1.14, 23.32], [-1.96, -1.15, 23.3], [-1.94, -12.52, 24.82], [-3.94, -2.22, 24.82], [-0.16, -0.3, 26.62], [-1.99, -3.42, 7.28], [-3.93, -4.54, 8.69], [-0.01, -4.55, 8.64], [-7.85, -2.26, 10.16], [-1.99, -5.69, 10.22], [-1.95, -3.39, 11.71], [-5.92, -3.42, 11.71], [0.0, -4.54, 13.49], [-3.93, -4.54, 13.49], [-1.97, -5.68, 15.26], [-7.86, -2.27, 15.26], [-5.9, -3.41, 16.77], [-1.97, -3.41, 16.77], [0.0, -4.54, 18.27], [-3.93, -4.54, 18.27], [0.0, -2.27, 20.04], [-1.97, -5.68, 20.04], [-1.97, -3.42, 21.81], [-3.94, -6.81, 21.85], [-3.92, -4.54, 23.33], [-7.85, -4.54, 23.31], [-7.86, -2.27, 24.77], [-1.92, -5.64, 24.86], [-0.57, -3.85, 26.88], [-4.76, -1.8, 50.27], [-2.44, -1.81, 48.82], [-5.98, -4.07, 48.92], [-7.44, -1.81, 47.11], [-3.5, -4.08, 47.22], [-5.0, -1.81, 45.44], [-0.82, -4.08, 45.5], [-2.24, -1.81, 43.77], [-6.18, -4.08, 43.77], [-7.49, -1.81, 42.1], [-3.56, -4.08, 42.1], [-4.87, -1.81, 40.42], [-0.93, -4.08, 40.42], [-2.24, -1.81, 38.75], [-6.18, -4.08, 38.75], [-7.49, -1.81, 37.07], [-3.56, -4.08, 37.07], [-4.87, -1.81, 35.4], [-0.93, -4.08, 35.4], [-2.24, -1.81, 33.72], [-6.18, -4.08, 33.72], [-7.46, -1.78, 32.09], [-3.57, -4.06, 32.09], [-5.0, -1.82, 30.31], [-1.05, -4.03, 30.42], [-2.3, -1.95, 28.49], [-6.23, -4.11, 28.76], [-3.93, -4.18, 27.07], [-4.76, -6.34, 50.27], [-2.44, -6.35, 48.82], [-5.98, -8.61, 48.92], [-7.44, -6.35, 47.11], [-3.5, -8.62, 47.22], [-5.0, -6.35, 45.44], [-0.82, -8.62, 45.5], [-2.24, -6.36, 43.77], [-6.18, -8.63, 43.77], [-7.49, -6.36, 42.1], [-3.56, -8.63, 42.1], [-4.87, -6.36, 40.42], [-0.93, -8.63, 40.42], [-2.24, -6.36, 38.75], [-6.18, -8.63, 38.75], [-7.49, -6.36, 37.07], [-3.56, -8.63, 37.07], [-4.87, -6.36, 35.4], [-0.93, -8.63, 35.4], [-2.24, -6.36, 33.72], [-6.18, -8.63, 33.72], [-7.5, -6.44, 32.01], [-3.41, -8.62, 32.01], [-4.87, -6.33, 30.32], [-0.89, -8.57, 30.44], [-2.14, -6.13, 28.68], [-5.89, -8.61, 28.59], [-3.29, -8.68, 27.4], [-4.76, -10.89, 50.27], [-2.44, -10.89, 48.82], [-5.98, -13.16, 48.92], [-7.44, -10.89, 47.11], [-3.5, -13.16, 47.22], [-5.0, -10.89, 45.44], [-0.82, -13.16, 45.5], [-2.24, -10.9, 43.77], [-6.18, -13.17, 43.77], [-7.49, -10.9, 42.1], [-3.56, -13.17, 42.1], [-4.87, -10.9, 40.42], [-0.93, -13.17, 40.42], [-2.24, -10.9, 38.75], [-6.18, -13.17, 38.75], [-7.49, -10.9, 37.07], [-3.56, -13.17, 37.07], [-4.87, -10.9, 35.4], [-0.93, -13.17, 35.4], [-2.24, -10.9, 33.72], [-6.18, -13.17, 33.72], [-7.55, -10.87, 31.99], [-3.54, -13.19, 32.07], [-4.82, -10.99, 30.31], [-0.97, -13.16, 30.38], [-2.36, -11.24, 28.5], [-6.22, -13.12, 28.73], [-3.81, -13.4, 26.97]], "largest_force_eV_per_A": 0.035}, "notes_on_the_results": {"warnings": ["NaHoS₂'s bare levels, and so the dipole, are those of its partly filled plane, and may be far from a real surface's. So may the line-up, where the crystals hardly bond.", "PbSe's bare levels, and so the dipole, are those of its partly filled plane, and may be far from a real surface's. So may the line-up, where the crystals hardly bond.", "Spin–orbit coupling may close or invert PbSe's gap, so its edges may be out by a few tenths of an eV.", "The joined cell has rearranged, moving an atom of Na in NaHoS₂ by 3.8 Å, and another search could end elsewhere.", "Alone, the slab of NaHoS₂ has rearranged, moving an atom of Na by 3.9 Å, much as in the joined cell. Its bare levels are that slab's, and the work is measured against it.", "The comparison with measurements had no search of the whole zone, and took every spin–orbit shift from r²SCAN, so it doesn't test how the edges of PbSe are found here."]}, "run_times": ["structure search with the learned potential PET-MAD and D3 (180 atoms): 288 s on 16 vCPUs (Intel Xeon).", "r²SCAN+rVV10 potentials and edges of a bulk crystal in our DFT code, 2 runs (2 to 4 atoms): 4 s each on 16 vCPUs (AMD EPYC).", "HSE06 band edges of a bulk crystal in our DFT code (4 atoms): 23 s on 16 vCPUs (Intel Xeon).", "HSE06 band edges of a bulk crystal in our DFT code (2 atoms): 6 s on 16 vCPUs (AMD EPYC).", "r²SCAN+rVV10 relaxation of a slab in our DFT code, 3 runs (84 to 180 atoms): 123 to 1,644 s each on 16 vCPUs (AMD EPYC, Intel Xeon).", "r²SCAN+rVV10 single point of a slab in our DFT code, 3 runs (84 to 180 atoms): 57 to 406 s each on 16 vCPUs (AMD EPYC).", "HSE06 band edges of NaHoS₂, at listed points and over the zone, in our DFT code (4 atoms): 15 s on 16 vCPUs (AMD EPYC).", "HSE06 band edges of PbSe, at listed points and over the zone, in our DFT code (2 atoms): 9 s on 16 vCPUs (Intel Xeon).", "HSE06 band edges of PbSe over the zone, without and with spin–orbit coupling, each started from r²SCAN, in our DFT code (2 atoms): 41 s on 16 vCPUs (Intel Xeon)."]}